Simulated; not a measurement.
{"film": "amorphous In–Ga oxide (In:Ga = 2:1)", "defect": "an added N₂ molecule", "series": "N₂ molecules in amorphous In–Ga oxide (In:Ga = 2:1), from site to site", "method": "Plane-wave PAW DFT in our DFT code, at the one k-point (¼, ¼, ¼) and at the film's own fixed lattice. r²SCAN found the structures, with the middle of a smooth cutoff at 330 eV in the searches and then at 540 eV. HSE06, DD-PBE0 and HISS are single points at those structures, at 510 eV. DD-PBE0 has 1/ε∞ = 0.259 of exact exchange, by the film's calculated ε∞, and HISS is a double range-separated hybrid. An even number of electrons was relaxed without spin, and then tested for a lower magnetic state in r²SCAN, but not in the hybrids. \"HSE06, relaxed\" is no single point, but has each structure converged again in HSE06. At each charge DFT relaxed starting structures about the site. Where a first round of those gave a form of the wanted sort, with an even number of electrons, a learned potential proposed more. The lowest form of that sort was taken, which needn't be the lowest in the cell. Where hops were searched, it then settled, step by step, into any lower minimum that it reaches with its charge kept, either over less than 0.2 eV or, if that minimum is no hop away, by a way no higher than its lowest hop. The film wasn't annealed about it. Only whole, neutral N₂ was searched. The first starts lay within about 3.5 Å of the chosen O, and were followed wherever they relaxed to. No dispersion correction was added, which would lower a molecule's energy in the film. Its turning and rattling are treated as harmonic vibrations, which is crude in a wide void. A formation energy counts from the free molecule at rest. The edges are from a 2×2×2 mesh through Γ. Electrons that spread over more than a quarter of the atoms are the band's, and give no value. Atoms' charges and spins, lengths and harmonic wavenumbers are r²SCAN's, the last with all but the defect's own atoms held. A free energy adds the ideal gases, those atoms' modes and an O₂'s spin states, less the chosen O's three modes for each O of the film that those atoms include or replace, and no other change in the film's vibrations or edges. To see whether the glass itself had relaxed, each of r²SCAN's forms was undone and relaxed, which can miss a gain. A form one hop away wasn't, and may include one. It's the end of a hop that was recorded, and others may end lower. In, Ga and Zn count as bonded to O, F or N within 2.65, 2.35 and 2.5 Å, and to Cl within 0.35 more. Two anions are bonded within 2.1 Å, or 2.3 with Cl. A metal's count of O leaves out an added O₂. Its bond to O is broken or made if it passes that length by 0.15 Å on both sides. Coordinates are in Å from the middle of the defect's anions, or from the O that has most of a lone hole, as are a form's distances to the chosen site and to other forms. The film's change leaves out any atom that is added or taken out, with its bonds.", "film's_making": "The film is modelled by 8 cubic, periodic and stoichiometric cells of 180 atoms, with no surface and no hydrogen of their own. A learned potential cooled each from a melt, at 10 K/ps from 1,900 to 700 K, at no pressure. r²SCAN relaxed the cells to zero pressure, though a cube keeps a shear stress of about 1 GPa, and aged them: it put a vacancy (neutral, and +2) or a proton at each O, or a hydride beside each metal atom, relaxed, undid that and relaxed again, and kept any form that was over 0.04 eV lower with no O–O or metal–metal bond. A wider search can still find lower ones. A sputtered or ALD film isn't made so, and its structure may differ.", "known_errors": "At 30 sites of ten such defects in three compositions, r²SCAN's search was repeated with up to twice the starts and other random shakes. Of their 55 forms, 51 kept their energy within 0.05 eV. The other four differed by 0.3 to 0.5 eV (20 to 35% of r²SCAN's mean gap), two each way, so a search can miss a lower form. In cells four times as large, relaxed again in r²SCAN at the lower cutoff and with no new search, 55 formation energies moved by 0.13 eV, and 39 levels by 0.12 (root mean squares; both about 9% of that gap). Those of charged added O, of two holes and of two trapped electrons moved by up to 0.5. At the same structures, 16 r²SCAN levels differed in VASP by 0.04 eV, and 47 formation energies by 0.08 (root mean squares; 3 and 6% of that gap).", "lab_check": "No energy or level of this defect in an amorphous film was compared with a measurement, so those and their trends with composition are unchecked.", "cell": {"atoms": "In48 Ga24 O108", "side_Å": 13.2, "film's_density_g/cm³": 6.44}, "site": "cell 5, site 177, an O that was chosen beside its cell's widest void", "cell's_gap_eV": {"r²SCAN": 1.41, "HSE06": 2.38, "DD-PBE0": 3.16, "HISS": 3.32, "HSE06, relaxed": 2.33}, "charges": [{"charge": "0", "starting_structures": "27", "it_is": "an N₂ molecule", "bonds": ["N–N at 1.098 Å"], "its_anions": [{"atom": "N", "its_metals_(and_how_many_O_each_has)": "none", "Bader_charge_e": -0.09}, {"atom": "N", "its_metals_(and_how_many_O_each_has)": "none", "Bader_charge_e": -0.08}], "from_the_chosen_site_Å": 2.61, "film's_change": {"furthest_move": "O by 0.68 Å", "move_over_0.5_Å": "3 O", "bonds_broken": "2 In–O", "bonds_made": "2 In–O"}, "its_own_atoms'_wavenumbers_cm⁻¹": [2323, 359, 284, 262, 234, 152], "formation_energy_eV": {"r²SCAN": 2.11, "HSE06": 2.46, "DD-PBE0": 2.43, "HSE06, relaxed": 2.57}, "to_add_for_a_free_energy_eV": {"against": "1 bar of N₂"}}], "notes": ["HSE06's relaxation of the perfect film moved an atom by 0.6 Å, so its formation energies may include a change of the film's own."], "note_on_the_runs": "A run of rough relaxations has up to four, with the time of all and the steps of the longest.", "run_times": ["rough r²SCAN relaxations of a search, in our DFT code, 8 runs (180 to 182 atoms): 101 to 1,730 s each on 4 vCPUs (AMD EPYC, Intel Xeon).", "relaxations with a learned potential, and not DFT (182 atoms): 11 s on one shared H100.", "r²SCAN relaxation and single point, in our DFT code, 3 runs (180 to 182 atoms): 265 to 797 s each on 8 vCPUs (AMD EPYC, Intel Xeon).", "single points in HSE06, DD-PBE0, HISS, with the search for lower states, in our DFT code (182 atoms): 42 s on one H100.", "HSE06 relaxation and single point, in our DFT code (182 atoms): 31 s on one H100.", "r²SCAN force constants by finite differences, in our DFT code, 2 runs (180 to 182 atoms): 341 to 897 s each on 8 vCPUs (AMD EPYC, Intel Xeon).", "the molecule N₂ in each method, with its modes, in our DFT code (2 atoms): 376 s on 8 vCPUs (Intel Xeon).", "rough r²SCAN relaxations of a search, in our DFT code (180 atoms): 73 s on 8 vCPUs (AMD EPYC).", "single points in HSE06, DD-PBE0, HISS, with the search for lower states, in our DFT code (180 atoms): 40 s on one H200.", "HSE06 relaxation and single point, in our DFT code (180 atoms): 22 s on one H200.", "single points in r²SCAN, HSE06, DD-PBE0, HISS, with the search for lower states, in our DFT code (180 atoms): 133 s on one H200.", "single points in HSE06, with the search for lower states, in our DFT code (180 atoms): 39 s on one H200."]}